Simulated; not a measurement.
{"series": "Core-level shifts of Rh in α-Al₂O₃", "what_changes": "its site, its partner and the charge", "about": "These values are gathered from the members' own records, and the series may have further members that aren't given here. A pair of members is compared in the methods that have both. The methods disagree on it if two put it in opposite orders, each by more than any stated margin, and it's otherwise too close to tell if one is within that margin. Signs are counted likewise. A percentage is null where the mean size is within the margin. Agreement between methods doesn't show that they're right.", "quantities": [{"quantity": "its Rh 3d shift, against the line of Rh_Al(0) in the same crystal, in eV", "methods_and_checks": ["Each is a ΔSCF shift in VASP, with a whole core hole, on r²SCAN's structure in a cell of 190 sites, and is positive for a higher binding energy. A small v is a vacancy. This method missed its lab check: r²SCAN's shifts of hosts' atoms were a mean 56% off those measured for the same bonds at surfaces, at interfaces and in films, mostly too large at charged defects and too small at neutral ones, and its shifts of guests were 89% off. That of Si–H in silicon had the wrong sign, and no metal's line was checked."], "members": [{"member": "Rh_i(+3)", "note": "The Rh has 6 O at 1.95 to 2.06 Å and 1 Al at 2.25 Å. The added Rh has taken a site of Al, and the atom between the sites is the Al that it ousted.", "r²SCAN": 1.81, "HSE06": 1.81, "PBEsol": 1.78}, {"member": "Rh_i(-1)", "note": "The Rh has 5 O at 2.00 to 2.56 Å and 4 Al at 2.17 to 2.59 Å.", "r²SCAN": -5.12, "HSE06": -5.78, "PBEsol": -4.6}], "agreement": {"margin": 0.1, "all methods": {"on_each_member's_sign": {"agree": 2, "disagree": 0}, "on_each_pair's_order": {"agree": 1, "disagree": 0}}, "HSE06 against r²SCAN": {"on_each_member's_sign": {"agree": 2, "disagree": 0}, "on_each_pair's_order": {"agree": 1, "disagree": 0}, "mean_difference": -0.33, "mean_absolute_difference_as_percent_of_the_mean_size": 9.5, "mean_absolute_difference_in_changes_between_members_as_percent_of_their_mean_size": 9.5}, "PBEsol against r²SCAN": {"on_each_member's_sign": {"agree": 2, "disagree": 0}, "on_each_pair's_order": {"agree": 1, "disagree": 0}, "mean_difference": 0.245, "mean_absolute_difference_as_percent_of_the_mean_size": 7.9, "mean_absolute_difference_in_changes_between_members_as_percent_of_their_mean_size": 7.9}}}]}